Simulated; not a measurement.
{"formula": "Ca3WN3", "space_group": "P6_3/m", "property": "band gap", "method": {"name": "HSE06, without phonons or spin–orbit coupling", "program": "dft", "known_error": "In our tests HSE06 and r²SCAN disagreed on which magnets are half-metals, as on Co₂MnSi and Co₂FeSi, and we have no test of one spin's gap against measurement."}, "notes": ["HSE06 exaggerates a metal's splitting of the spins, and can make a half-metal of one that really has no such gap, or no moments.", "The calculation keeps the crystal's symmetry, so it could miss a gap that needs orbitals or charges to order, or atoms to pair.", "The remaining notes are on the crystal's structure and ground state.", "r²SCAN can give a metal moments that are too large, or that the real one lacks, and can choose the wrong order."], "caution": "The crystal's structure or ground state is in some doubt; see the notes after the results.", "structure": {"cell": {"a": 7.565, "c": 5.079}, "sites": [["Ca", "6h", 0.3432, 0.1218, 0.25], ["W", "2c", "1/3", "2/3", 0.25], ["N", "6h", 0.1391, 0.7487, 0.25]], "relaxed_in": "r²SCAN", "starting_structure": "a guess, made by putting other elements into another crystal's structure, and relaxing or resizing it with learned potentials"}, "values": {"band_gap_eV": 0.0, "gap_of_one_spin_eV": 2.64}, "ground_state": {"method": "r²SCAN", "program": "dft", "energy_above_hull_meV_per_atom": 73, "band_gap_eV": 0.0, "band_gap_with_spin_orbit_eV": 0.0, "magnetic_order": "ferromagnetic", "kind_of_order_is_decided_in_this_method": false}, "notes_on_the_results": {"notes": ["The valence and conduction bands overlap, by at least 0.52 eV.", "It is a half-metal in HSE06: the minority spin has a gap of 2.64 eV, with the Fermi level about 2.5 eV above the gap's lower edge.", "In r²SCAN it isn't a half-metal.", "The remaining notes are on the crystal's structure and ground state.", "Another structure of this formula, one built by analogy with a form of Ca₃CrN₃, in space group Cmcm, lies 51 meV per atom below the crystal."]}, "run_times": {"this_property": ["HSE06 single point with band energies (14 atoms, 96 k-points, bands at 4 k-points, spin-polarised): 78 s on 16 vCPUs (AMD EPYC).", "HSE06 single point with band energies (14 atoms, 96 k-points, bands at 4 k-points, spin-polarised): 1.7 min on 32 vCPUs (Intel Xeon).", "PBEsol+U single point, 4 runs (14 atoms, 12 k-points, spin-polarised): 6 to 20 s each on 4 vCPUs, summing to 49 s.", "PBEsol+U search for the lowest filling of the orbitals (14 atoms, 12 k-points, spin-polarised, light settings): 8 s on 4 vCPUs (Intel Xeon).", "Together these used 78 vCPU-minutes."]}}